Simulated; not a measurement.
{"series": "Adsorption of the disubstituted silanes, SiH2X2, on GaN(0001), with NH₂ on three in four of the top Ga atoms and NH₃ on the rest", "what_changes": "the group X", "about": "These values are gathered from the members' own records, and the series may have further members that aren't given here. A pair of members is compared in the methods that have both. The methods disagree on it if two put it in opposite orders, each by more than any stated margin, and it's otherwise too close to tell if one is within that margin. Signs are counted likewise. A percentage is null where the mean size is within the margin. Agreement between methods doesn't show that they're right.", "quantities": [{"quantity": "adsorption energy, in eV", "methods_and_checks": ["Plane-wave PAW DFT, with one adsorbate in a periodic slab's cell. A learned potential proposed the poses, r²SCAN+rVV10 relaxed the best, and the other functionals took its lowest structure, which they relaxed again on metals and left as it was elsewhere, so another form may be lower in them. Each value is for the lowest structure found in which the adsorbate stays whole, counted from the clean slab and the free adsorbate, and is negative for binding. A member that reacted in every start, or in effect in its lowest structure, is missing. Reactions weren't searched for and no barrier was calculated, so a member with no remark on a lower product may be only metastable too. Members can also differ in their cell, as each one's coverage shows, and unlike surfaces in their slab's thickness and in how fully they're ended."], "members": [{"member": "SiH2Cl2", "note": "1.0 per nm²; no bond to the surface; its class is unchecked against measurements", "r²SCAN+rVV10": -0.38, "rev-vdW-DF2": -0.32, "RPBE-D3": -0.36, "HSE06-D3": -0.43, "ωB97M-V": -0.42}, {"member": "SiH2I2", "note": "1.0 per nm²; no bond to the surface; its class is unchecked against measurements", "r²SCAN+rVV10": -0.46, "rev-vdW-DF2": -0.4, "RPBE-D3": -0.44, "HSE06-D3": -0.6, "ωB97M-V": -0.52}, {"member": "SiH2(NHtBu)2", "note": "1.0 per nm²; hydrogen-bonded; its class is unchecked against measurements", "r²SCAN+rVV10": -0.78, "rev-vdW-DF2": -0.68, "RPBE-D3": -0.75, "HSE06-D3": -0.82, "ωB97M-V": -0.86}], "agreement": {"margin": 0.05, "all methods": {"on_each_member's_sign": {"agree": 3, "disagree": 0}, "on_each_pair's_order": {"agree": 3, "disagree": 0}}, "rev-vdW-DF2 against r²SCAN+rVV10": {"on_each_member's_sign": {"agree": 3, "disagree": 0}, "on_each_pair's_order": {"agree": 3, "disagree": 0}, "mean_difference": 0.0733, "mean_absolute_difference_as_percent_of_the_mean_size": 13.6, "mean_absolute_difference_in_changes_between_members_as_percent_of_their_mean_size": 10.0}, "RPBE-D3 against r²SCAN+rVV10": {"on_each_member's_sign": {"agree": 3, "disagree": 0}, "on_each_pair's_order": {"agree": 3, "disagree": 0}, "mean_difference": 0.0233, "mean_absolute_difference_as_percent_of_the_mean_size": 4.3, "mean_absolute_difference_in_changes_between_members_as_percent_of_their_mean_size": 2.5}, "HSE06-D3 against r²SCAN+rVV10": {"on_each_member's_sign": {"agree": 3, "disagree": 0}, "on_each_pair's_order": {"agree": 3, "disagree": 0}, "mean_difference": -0.0767, "mean_absolute_difference_as_percent_of_the_mean_size": 14.2, "mean_absolute_difference_in_changes_between_members_as_percent_of_their_mean_size": 25.0}, "ωB97M-V against r²SCAN+rVV10": {"on_each_member's_sign": {"agree": 3, "disagree": 0}, "on_each_pair's_order": {"agree": 3, "disagree": 0}, "mean_difference": -0.06, "mean_absolute_difference_as_percent_of_the_mean_size": 11.1, "mean_absolute_difference_in_changes_between_members_as_percent_of_their_mean_size": 10.0}}}]}